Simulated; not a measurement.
{"formula": "Rb3H3As2O8", "space_group": "P1", "property": "Bader charges", "method": {"name": "r²SCAN, with Bader's analysis of the density", "program": "our DFT code", "known_error": "In our tests on over 100 crystals, our DFT code's and VASP's mean charges of an element differed by 0.01 e in the median, and by about 0.3 e at most, in perchlorates, where our DFT code's match a calculation with all the electrons."}, "notes": ["A Bader charge is not an oxidation state: in a salt it's usually smaller, and in an alloy it also counts how the atoms share the space.", "Our own script averages the atoms' charges, and gives any maximum of the density on a bond between two like atoms of a non-metal or metalloid to those atoms.", "The remaining notes are on the crystal's structure and ground state.", "The gap in r²SCAN is typically 20 to 30% too narrow, by our tests."], "structure": {"cell": {"a": 6.185, "b": 6.317, "c": 7.747, "alpha": 72.34, "beta": 90.75, "gamma": 60.29}, "sites": [["Rb", "1a", 0, 0, 0], ["Rb", "1a", 0.2175, 0.542, 0.6271], ["Rb", "1a", 0.4431, 0.0767, 0.2543], ["H", "1a", 0.4926, 0.5406, 0.0724], ["H", "1a", 0.7411, 0.5027, 0.6222], ["H", "1a", 0.9418, 0.5463, 0.1636], ["As", "1a", 0.6415, 0.7398, 0.8538], ["As", "1a", 0.7967, 0.3481, 0.3839], ["O", "1a", 0.4809, 0.0169, 0.8928], ["O", "1a", 0.4884, 0.5299, 0.2843], ["O", "1a", 0.5006, 0.5528, 0.9403], ["O", "1a", 0.6279, 0.7599, 0.6324], ["O", "1a", 0.8258, 0.3152, 0.6139], ["O", "1a", 0.9382, 0.5303, 0.301], ["O", "1a", 0.947, 0.5553, 0.9688], ["O", "1a", 0.9558, 0.064, 0.357]], "relaxed_in": "r²SCAN", "starting_structure": "a guess, made by putting other elements into another crystal's structure, and relaxing or resizing it with learned potentials"}, "values": {"mean_charges_e": {"Rb": 0.89, "H": 0.63, "As": 2.77, "O": -1.26}, "mean_basin_volumes_Å3": {"Rb": 26.2, "H": 1.3, "As": 8.2, "O": 18.2}}, "ground_state": {"method": "r²SCAN", "program": "our DFT code", "energy_above_hull_meV_per_atom": 0, "magnetic_order": "none"}, "run_times": {"this_property": ["Our DFT code, r²SCAN single point with Bader charges (16 atoms, 168 k-points): 9 s on 16 vCPUs (AMD EPYC)."]}}